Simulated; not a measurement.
{"series": "Single impacts of Ar on Si(100)-(2×1), with one Br on each dimer atom, along the normal, aimed at point 1 of an evenly scattered sequence", "what_changes": "the impact's energy", "about": "These values are gathered from the members' own records, and the series may have further members that aren't given here. A pair of members is compared in the methods that have both. The methods disagree on it if two put it in opposite orders, each by more than any stated margin, and it's otherwise too close to tell if one is within that margin. Signs are counted likewise. A percentage is null where the mean size is within the margin. Agreement between methods doesn't show that they're right.", "quantities": [{"quantity": "the share of its energy that the projectile takes away, in %", "methods_and_checks": ["Each value is from one trajectory of a neutral atom into a slab at rest, by Born–Oppenheimer dynamics in VASP in the functional that is named. It hasn't been checked against measurements. The periodic cells are small, which can change what leaves and the damage. Such cells were tested against much larger ones with Ar, on a learned potential. Where either cell lost an atom off its top, both lost as many in about 70%. The counts of broken bonds differed by 28% of their mean. Bonds are judged by distance."], "members": [{"member": "15 eV", "note": "In r²SCAN: The Ar is reflected, and keeps 3.70 eV (24.7% of its energy). Nothing else leaves within 519 fs. Once relaxed, atoms of the slab that have moved by over 1 Å: 1 Br (it began 2.1 Å above the host's top). The furthest move is 4.04 Å. Bonds between its remaining atoms that are broken: 1 Si–Si and 1 Si–Br. New ones: 2 Si–Br (2.31 to 2.36 Å).", "r²SCAN": 24.7}, {"member": "25 eV", "note": "In r²SCAN: The Ar is reflected, and keeps 2.05 eV (8.2% of its energy). Nothing else leaves within 520 fs. Once relaxed, atoms of the slab that have moved by over 1 Å: 3 Br (the deepest began 2.1 Å above the host's top). The furthest move is 4.26 Å. Bonds between its remaining atoms that are broken: 2 Si–Br and 1 Si–Si. New ones: 3 Si–Br (2.30 to 2.36 Å).", "r²SCAN": 8.2}, {"member": "35 eV", "note": "In r²SCAN: The Ar is reflected, and keeps 3.70 eV (10.6% of its energy). Nothing else leaves within 535 fs. Once relaxed, atoms of the slab that have moved by over 1 Å: 4 Br (the deepest began 2.1 Å above the host's top), of which 1 took a like atom's place. The furthest move is 4.85 Å. Bonds between its remaining atoms that are broken: 3 Si–Br and 1 Si–Si. New ones: 4 Si–Br (2.22 to 2.41 Å). Its own record lists a doubt.", "r²SCAN": 10.6}, {"member": "50 eV", "note": "In r²SCAN: The Ar is reflected, and keeps 1.61 eV (3.2% of its energy). Knocked off the top: Br. Once relaxed, atoms of the slab that have moved by over 1 Å: 1 Br (it began 2.1 Å above the host's top). The furthest move is 6.00 Å. Bonds between its remaining atoms that are broken: 1 Si–Br. New ones: 1 Si–Br (2.52 Å).", "r²SCAN": 3.2}, {"member": "75 eV", "note": "In r²SCAN: The Ar hasn't left by the end, when it's 1.3 Å above the host's top, with 0.1 eV of kinetic energy. Once relaxed it lies 2.3 Å above the host's top, 3.84 Å from the nearest Br. Knocked off the top: SiBr₂. Once relaxed, atoms of the slab that have moved by over 1 Å: 7 Si and 3 Br (the deepest began 8.0 Å beneath the host's top), of which 4 took a like atom's place. The furthest move is 7.35 Å. Bonds between its remaining atoms that are broken: 18 Si–Si and 2 Si–Br. New ones: 19 Si–Si and 3 Si–Br (2.24 to 2.77 Å). Its own record lists a doubt."}]}, {"quantity": "the projectile's greatest depth beneath the host's highest atom, in Å", "methods_and_checks": ["Each value is from one trajectory of a neutral atom into a slab at rest, by Born–Oppenheimer dynamics in VASP in the functional that is named. It hasn't been checked against measurements."], "members": [{"member": "15 eV", "r²SCAN": -3.22}, {"member": "25 eV", "r²SCAN": -2.56}, {"member": "35 eV", "note": "Its own record lists a doubt.", "r²SCAN": -1.22}, {"member": "50 eV", "r²SCAN": -0.45}, {"member": "75 eV", "note": "Its own record lists a doubt.", "r²SCAN": 0.18}]}, {"quantity": "the greatest kinetic energy of any of the slab's atoms, in eV", "methods_and_checks": ["Each value is from one trajectory of a neutral atom into a slab at rest, by Born–Oppenheimer dynamics in VASP in the functional that is named. It hasn't been checked against measurements."], "members": [{"member": "15 eV", "r²SCAN": 6.77}, {"member": "25 eV", "r²SCAN": 11.06}, {"member": "35 eV", "note": "Its own record lists a doubt.", "r²SCAN": 14.63}, {"member": "50 eV", "r²SCAN": 18.78}, {"member": "75 eV", "note": "Its own record lists a doubt.", "r²SCAN": 27.82}]}, {"quantity": "the potential energy at the step with the greatest force on the projectile, in eV", "methods_and_checks": ["Single points in VASP on structures from one r²SCAN trajectory for each member, counted from the slab at rest and the projectile far away. All the methods share those structures, and what an impact leaves is partly chance, so their agreement doesn't make a jump between members a trend. No such energy has been checked against a measurement."], "members": [{"member": "15 eV", "r²SCAN": 8.44, "r²SCAN+rVV10": 8.32, "PBEsol": 7.82, "RPBE": 8.62}, {"member": "25 eV", "r²SCAN": 13.16, "r²SCAN+rVV10": 13.03, "PBEsol": 12.3, "RPBE": 13.29}, {"member": "35 eV", "note": "Its own record lists a doubt.", "r²SCAN": 17.23, "r²SCAN+rVV10": 17.08, "PBEsol": 16.19, "RPBE": 17.34, "HSE06": 17.37}, {"member": "50 eV", "r²SCAN": 22.55, "r²SCAN+rVV10": 22.38, "PBEsol": 21.35, "RPBE": 22.67}, {"member": "75 eV", "note": "Its own record lists a doubt.", "r²SCAN": 29.94, "r²SCAN+rVV10": 29.77, "PBEsol": 28.67, "RPBE": 30.13}], "agreement": {"margin": 0.2, "all methods": {"on_each_member's_sign": {"agree": 5, "disagree": 0}, "on_each_pair's_order": {"agree": 10, "disagree": 0}}, "r²SCAN+rVV10 against r²SCAN": {"on_each_member's_sign": {"agree": 5, "disagree": 0}, "on_each_pair's_order": {"agree": 10, "disagree": 0}, "mean_difference": -0.148, "mean_absolute_difference_as_percent_of_the_mean_size": 0.8, "mean_absolute_difference_in_changes_between_members_as_percent_of_their_mean_size": 0.3}, "PBEsol against r²SCAN": {"on_each_member's_sign": {"agree": 5, "disagree": 0}, "on_each_pair's_order": {"agree": 10, "disagree": 0}, "mean_difference": -0.998, "mean_absolute_difference_as_percent_of_the_mean_size": 5.5, "mean_absolute_difference_in_changes_between_members_as_percent_of_their_mean_size": 3.1}, "RPBE against r²SCAN": {"on_each_member's_sign": {"agree": 5, "disagree": 0}, "on_each_pair's_order": {"agree": 10, "disagree": 0}, "mean_difference": 0.146, "mean_absolute_difference_as_percent_of_the_mean_size": 0.8, "mean_absolute_difference_in_changes_between_members_as_percent_of_their_mean_size": 0.4}}}, {"quantity": "the lasting energy of the relaxed slab and of all that left it, in eV", "methods_and_checks": ["Single points in VASP on structures from one r²SCAN trajectory for each member, counted from the slab at rest and the projectile far away. All the methods share those structures, and what an impact leaves is partly chance, so their agreement doesn't make a jump between members a trend. No such energy has been checked against a measurement. The periodic cells are small, which can change what leaves and the damage. Such cells were tested against much larger ones with Ar, on a learned potential. Where either cell lost an atom off its top, both lost as many in about 70%. The counts of broken bonds differed by 28% of their mean. Bonds are judged by distance."], "members": [{"member": "15 eV", "note": "One k-point couples the damage to its periodic images, so each method's value includes +0.21 eV, by which a shifted 2×2 mesh changes r²SCAN's on the same structures.", "r²SCAN": 3.61, "r²SCAN+rVV10": 3.53, "PBEsol": 3.05, "RPBE": 3.66}, {"member": "25 eV", "note": "One k-point couples the damage to its periodic images, so each method's value includes +0.29 eV, by which a shifted 2×2 mesh changes r²SCAN's on the same structures.", "r²SCAN": 6.41, "r²SCAN+rVV10": 6.26, "PBEsol": 5.62, "RPBE": 6.76}, {"member": "35 eV", "note": "One k-point couples the damage to its periodic images, so each method's value includes +0.28 eV, by which a shifted 2×2 mesh changes r²SCAN's on the same structures. Its own record lists a doubt.", "r²SCAN": 6.28, "r²SCAN+rVV10": 6.14, "PBEsol": 5.48, "RPBE": 6.61}, {"member": "50 eV", "note": "One k-point couples the damage to its periodic images, so each method's value includes +0.09 eV, by which a shifted 2×2 mesh changes r²SCAN's on the same structures.", "r²SCAN": 6.33, "r²SCAN+rVV10": 6.41, "PBEsol": 6.01, "RPBE": 5.98}, {"member": "75 eV", "note": "One k-point couples the damage to its periodic images, so each method's value includes +0.75 eV, by which a shifted 2×2 mesh changes r²SCAN's on the same structures. Its own record lists a doubt.", "r²SCAN": 15.97, "r²SCAN+rVV10": 16.18, "PBEsol": 14.09, "RPBE": 14.08}], "agreement": {"margin": 0.3, "all methods": {"on_each_member's_sign": {"agree": 5, "disagree": 0}, "on_each_pair's_order": {"agree": 7, "disagree": 2, "too_close_to_tell": 1}}, "r²SCAN+rVV10 against r²SCAN": {"on_each_member's_sign": {"agree": 5, "disagree": 0}, "on_each_pair's_order": {"agree": 7, "disagree": 0, "too_close_to_tell": 3}, "mean_difference": -0.016, "mean_absolute_difference_as_percent_of_the_mean_size": 1.7, "mean_absolute_difference_in_changes_between_members_as_percent_of_their_mean_size": 3.8}, "PBEsol against r²SCAN": {"on_each_member's_sign": {"agree": 5, "disagree": 0}, "on_each_pair's_order": {"agree": 7, "disagree": 0, "too_close_to_tell": 3}, "mean_difference": -0.87, "mean_absolute_difference_as_percent_of_the_mean_size": 11.3, "mean_absolute_difference_in_changes_between_members_as_percent_of_their_mean_size": 13.5}, "RPBE against r²SCAN": {"on_each_member's_sign": {"agree": 5, "disagree": 0}, "on_each_pair's_order": {"agree": 7, "disagree": 0, "too_close_to_tell": 3}, "mean_difference": -0.302, "mean_absolute_difference_as_percent_of_the_mean_size": 7.7, "mean_absolute_difference_in_changes_between_members_as_percent_of_their_mean_size": 20.8}}}]}